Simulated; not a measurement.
{"formula": "Ag4MgPd3O8", "space_group": "C2/m", "property": "magnetic ground state among collinear orders", "method": {"name": "r²SCAN", "program": "dft", "known_error": "On oxides and halides that come out as metals without a U in our tests, it told rightly whether a magnet has a net moment or is an antiferromagnet in 25 of 44, and gave moments to 32 of 38 that have no magnetic order. Its competing phases and elements may have used any of our builds. Put on one zero, their energies agreed within 0.13 meV per atom in nine of ten, but about one magnetic run in fifty ended in another state."}, "notes": ["The moments are spins alone, and a site's is that within a sphere whose radius is about 0.4 of its atom's shortest bond.", "A label such as Pd1 counts that element's sites, in the structure's order.", "The polarisation is averaged over about 0.1 eV.", "Without a U, r²SCAN can turn an insulating oxide or halide with moments into a metal.", "r²SCAN can give a metal moments that are too large, or that the real one lacks, and can choose the wrong order."], "caution": "Some of these results are doubtful; see the notes after them.", "structure": {"cell": {"a": 10.81, "b": 6.149, "c": 7.175, "beta": 119.46}, "sites": [["Ag", "2a", 0, 0, 0], ["Ag", "2b", 0, 0.5, 0], ["Ag", "4e", 0.25, 0.25, 0], ["Mg", "2c", 0, 0, 0.5], ["Pd", "2d", 0, 0.5, 0.5], ["Pd", "4f", 0.25, 0.25, 0.5], ["O", "4i", 0.1142, 0, 0.3338], ["O", "4i", 0.3754, 0, 0.6741], ["O", "8j", 0.1394, 0.2554, 0.662]], "relaxed_in": "r²SCAN", "starting_structure": "a guess, made by putting other elements into another crystal's structure, and relaxing or resizing it with learned potentials"}, "values": {"magnetic_order": "ferromagnetic", "kind_of_order_is_decided_in_this_method": false, "net_moment_μB_per_formula_unit": 0.78, "magnetisation_T": 0.044, "site_moments_μB": {"Pd1": 0.53, "Pd2": -0.04, "O2": 0.11}, "spin_polarisation_at_fermi_level_percent": 4, "list_of_orders": [{"order": "spins opposed in none of the Pd–Pd pairs at 3.10 Å, none at 5.37 Å and all at 6.49 Å (0.3 μB on Pd)", "energy_meV_per_magnetic_atom": -6.7}, {"order": "parallel spins", "energy_meV_per_magnetic_atom": 0}, {"order": "spins opposed in 2/3 of the Pd–Pd pairs at 3.10 Å, 2/3 at 5.37 Å and 2/3 at 6.49 Å", "energy_meV_per_magnetic_atom": 15.6}, {"order": "spins opposed in 2/3 of the Pd–Pd pairs at 3.10 Å, 2/3 at 5.37 Å and 1/3 at 6.49 Å", "energy_meV_per_magnetic_atom": 20}]}, "ground_state": {"method": "r²SCAN", "program": "dft", "energy_above_hull_meV_per_atom": 0}, "notes_on_the_results": {"notes": ["By their coarse meshes of k-points, the list's energies can be several meV off.", "The crystal's relaxation began in space group R-3m with 16 atoms in the primitive cell, and didn't keep that symmetry.", "The magnetic order is undecided, since the orders that were compared may have ended in different structures or states. The values are for the one that ends lowest.", "This is the lowest state found from ten collinear starts. The list's distances and energies, per magnetic atom, are from rougher runs with fewer k-points, on the structure relaxed from parallel spins. With the full k-points, and relaxed only where that promised a gain, the best other state lies 63 meV per magnetic atom higher. The list leaves out further states, from +43 up. The atoms that count as magnetic here are 1/3 of the Pd.", "The spins lie far apart for so large a coupling. So the final difference probably comes from a distortion or a state that only one of the orders reached."]}}